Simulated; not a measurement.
{"property": "segregation of a dopant, solute or vacancy to a planar fault", "host": "GaN", "host_structure": "wurtzite", "fault": "I2 stacking fault on (0 0 0 1)", "guest": "Zn on a site of Ga, at a charge of −1", "series": ["Guests on sites of Ga at the I2 stacking fault on (0 0 0 1) in wurtzite GaN"], "definition": "A segregation energy is that of the cell with the guest at a site, less that with it at the reference, 12.6 Å from the fault's middle. A negative one means that the fault binds the guest. The cell has a uniform background of opposite charge, and no free carriers. The record is for this charge alone, which needn't be the stable one. The fault is polar: in r²SCAN an electron's potential energy steps by −0.191 eV across it, as the height rises towards the cation face. So a negative guest lies 0.191 eV higher anywhere below the fault, until free carriers screen the step. Its energies are shifted to count from the crystal on the other side, with the repeated cell's own field taken out. Every method takes r²SCAN's step, so they agree more than they otherwise would.", "method": "r²SCAN, with plane waves and PAW, in a fixed periodic cell of 240 sites, in which the faults lie 26 Å apart and the guest 11.0 Å from its images. The learned potential PET-MAD, which knows no charge, relaxed 24 starts, with the guest or its neighbours pushed off each site. r²SCAN relaxed every atom, from each ideal site, shaken and without symmetry. The plane waves faded out smoothly about a cutoff of 510 eV, with Gaussian smearing of 0.01 eV, and energies are taken to zero width. The k-mesh was 2×2×1, shifted off Γ. The DFT code's search for lower electronic states ran on each final structure, and included magnetic ones. HSE06 and PBEsol repeated the main sites as single points on r²SCAN's structures, at 480 and 480 eV. The structures were scaled by 1.000 for PBEsol, which brings the pure host to that functional's own volume. There is no spin–orbit coupling, and no vibration or temperature. Neighbours are listed out to 2.37 Å, or to 1.22 times the nearest one's distance if that is more.", "known_errors": "No segregation energy has been checked against a measurement. Wider or longer cells moved ten guests' energies by 0.003 eV (3%) on average, and at most by 0.019. A search with about three times the starts, and harder shakes, changed one of 32 cases drawn at random by over 0.01 eV: an interstitial H, by 0.08. None of those guests had a lone pair.", "segregation_energy_on_the_site_nearest_the_fault's_middle_eV": {"r2SCAN": 0.078, "HSE06": 0.08, "PBEsol": 0.076}, "agreement": "The methods agree on the sign. They span 0.004, or 5% of their mean size.", "lowest_site_near_the_fault": {"height_ang": 2.92, "segregation_energy_eV": {"r2SCAN": 0.004, "HSE06": 0.001, "PBEsol": 0.006}}, "sites": [{"height_ang": 0.32, "segregation_energy_eV": {"r2SCAN": 0.078, "HSE06": 0.08, "PBEsol": 0.076}, "r2SCAN": {"without_the_guest": {"stacking": "cubic", "neighbours_ang": "3 N at 1.947, 1 N at 1.954", "bader_charge_e": 1.66}, "neighbours_ang": "3 N at 2.015, 1 N at 2.031", "move_off_the_site_ang": 0.0, "bader_charge_e": 1.11, "gap_on_a_mesh_that_misses_the_band_edges_eV": 2.68}}, {"height_ang": -2.28, "segregation_energy_eV": {"r2SCAN": 0.174, "HSE06": 0.18, "PBEsol": 0.17}, "r2SCAN": {"without_the_guest": {"stacking": "cubic", "neighbours_ang": "3 N at 1.946, 1 N at 1.954", "bader_charge_e": 1.66}, "neighbours_ang": "3 N at 2.019, 1 N at 2.025", "move_off_the_site_ang": 0.01, "bader_charge_e": 1.12, "gap_on_a_mesh_that_misses_the_band_edges_eV": 2.6}}, {"height_ang": 2.92, "segregation_energy_eV": {"r2SCAN": 0.004, "HSE06": 0.001, "PBEsol": 0.006}, "r2SCAN": {"without_the_guest": {"stacking": "hexagonal", "neighbours_ang": "3 N at 1.947, 1 N at 1.952", "bader_charge_e": 1.66}, "neighbours_ang": "3 N at 2.016, 1 N at 2.028", "move_off_the_site_ang": 0.0, "bader_charge_e": 1.11, "gap_on_a_mesh_that_misses_the_band_edges_eV": 2.74}}, {"height_ang": -4.87, "segregation_energy_eV": {"r2SCAN": 0.196}, "r2SCAN": {"without_the_guest": {"stacking": "hexagonal", "neighbours_ang": "3 N at 1.947, 1 N at 1.952", "bader_charge_e": 1.67}, "neighbours_ang": "4 N at 2.020", "move_off_the_site_ang": 0.01, "bader_charge_e": 1.12, "gap_on_a_mesh_that_misses_the_band_edges_eV": 2.57}}, {"height_ang": 10.69, "segregation_energy_eV": {"r2SCAN": 0.0}, "r2SCAN": {"without_the_guest": {"stacking": "hexagonal", "neighbours_ang": "3 N at 1.946, 1 N at 1.952", "bader_charge_e": 1.67}, "neighbours_ang": "3 N at 2.019, 1 N at 2.024", "move_off_the_site_ang": 0.01, "bader_charge_e": 1.12, "gap_on_a_mesh_that_misses_the_band_edges_eV": 2.63}}, {"height_ang": -12.64, "role": "the reference", "stands_at_eV": 0.191, "r2SCAN": {"without_the_guest": {"stacking": "hexagonal", "neighbours_ang": "3 N at 1.946, 1 N at 1.952", "bader_charge_e": 1.67}, "neighbours_ang": "4 N at 2.020", "move_off_the_site_ang": 0.01, "bader_charge_e": 1.12, "gap_on_a_mesh_that_misses_the_band_edges_eV": 2.6}}], "clean_fault_r2SCAN": {"energy_mJ_per_m2": 52.3, "expansion_along_the_normal_ang": 0.009, "volume_for_each_site_ang3": 11.38}, "perfect_crystal_r2SCAN": {"space_group": "P6_3mc (186)", "unstrained_cell_to_which_the_indices_refer": {"a_ang": 3.184, "b_ang": 3.184, "c_ang": 5.184, "alpha": 90.0, "beta": 90.0, "gamma": 120.0}, "bulk_modulus_at_fixed_shape_and_sites_GPa": 197, "unstrained_gap_eV": 2.37}, "structures_r2SCAN": {"about": "The atoms are those nearest the guest, in Å from it, with z along the fault's normal.", "cell_ang": [[9.551, -5.514, 0.0], [0.0, 11.029, 0.0], [-1.592, -0.919, 25.93]], "at_a_height_of_0.32_ang": ["Zn 0.000 0.000 0.000", "N -1.648 -0.951 -0.664", "N 0.000 1.903 -0.664", "N 1.648 -0.951 -0.664", "N 0.000 0.000 2.031", "Ga -1.595 -0.921 -2.575", "Ga 0.000 1.842 -2.575", "Ga 1.595 -0.921 -2.575", "Ga 1.580 0.912 2.589", "Ga 0.000 -1.824 2.589", "Ga -1.580 0.912 2.589", "Ga 1.578 2.753 -0.008", "Ga 3.173 -0.010 -0.008", "Ga -1.595 -2.743 -0.008", "Ga 1.595 -2.743 -0.008", "Ga -3.173 -0.010 -0.008", "Ga -1.578 2.753 -0.008"], "at_the_reference": ["Zn 0.000 0.000 0.000", "N -1.650 -0.952 -0.670", "N 1.650 -0.952 -0.670", "N 0.000 1.905 -0.670", "N 0.000 0.000 2.023", "Ga -1.580 -0.912 2.578", "Ga 1.580 -0.912 2.578", "Ga 0.000 1.825 2.578", "Ga -1.593 -0.920 -2.580", "Ga 1.593 -0.920 -2.580", "Ga 0.000 1.839 -2.580", "Ga 1.578 2.753 -0.015", "Ga 3.173 -0.010 -0.015", "Ga -1.595 -2.743 -0.015", "Ga 1.595 -2.743 -0.015", "Ga -3.173 -0.010 -0.015", "Ga -1.578 2.753 -0.015", "N 0.000 0.000 -3.244"]}, "run_times": ["r²SCAN relaxation of the perfect crystal, in the DFT code (4 atoms): 12 s on 8 vCPUs (AMD EPYC).", "r²SCAN relaxation of a fault, with single points of it and of the perfect crystal, in the DFT code, 2 runs (20 to 40 atoms): 42 to 134 s each on 16 vCPUs (AMD EPYC).", "a search of a guest's sites and forms on the learned potential PET-MAD (240 atoms): 140 s on 16 vCPUs (AMD EPYC).", "r²SCAN runs of the wide cell without a guest, in the DFT code, 2 runs (240 atoms): 27 to 125 s each on 16 vCPUs (AMD EPYC).", "r²SCAN relaxation and single point of a guest at one site, in the DFT code, 6 runs (240 atoms): 411 to 1,758 s each on 16 vCPUs (AMD EPYC, Intel Xeon).", "HSE06 single points on r²SCAN's structures, in the DFT code (240 atoms): 4,175 s on 32 vCPUs (Intel Xeon).", "PBEsol search for the perfect crystal's volume, in the DFT code (4 atoms): 4 s on 8 vCPUs (AMD EPYC).", "PBEsol single points on r²SCAN's structures, in the DFT code, 4 runs (240 atoms): 266 to 459 s each on 16 vCPUs (AMD EPYC 9755, Intel Xeon 6975P-C, Intel Xeon Platinum 8488C)."]}